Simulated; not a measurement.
{"material": "P-4m2 InGaP₂(001) [zincblende (100)] on I4/mmm Sr₄As₂O(001)", "family": "junctions of semiconductors and insulators", "design": {"substrate": "Sr4As2O", "film": "InGaP2", "fit": 1}, "method": "One abrupt interface between two stoichiometric slabs in vacuum, at 0 K, with the film strained to the substrate. Indices are on the axes of each space group's standard setting. Each crystal was relaxed beforehand in r²SCAN+rVV10 in VASP. The learned potential PET-MAD ranked its faces and endings, and with D3 chose the arrangement, and but for magnetic metals and some other magnets set the film's thinning and inner displacements and each slab's far face, which DFT holds as they are. r²SCAN+rVV10 in our DFT code (PAW, 480 eV, dipole correction) relaxed up to 6 Å on each side of the interface, and the same atoms of each slab alone, for up to three pairs of endings. The values are those of the pair with the highest work of separation less the cost of its two cuts, which is the potential's less what the bare slabs gain in DFT. A further search with PET-MAD and D3 then tried InGaP₂(001) with endings that keep alternate atoms of a plane, as on a chessboard. Its best pair of endings was relaxed in the same way, with its next if that was within 0.5 J/m², unless the potential put them over 1.5 J/m² behind the first search's best. They're ranked against single points of the first search's leading pair on that build, whose relaxed bare substrate they use where they share it. In that ranking the cuts' costs are from the bare slabs' DFT energies. Any lead of under 0.4 J/m² then counts as a tie, as does one against a further pair that rests on the cost of a slab whose two faces are unlike. Band edges are those of the unstrained bulk crystals in HSE06, plus any spin–orbit shift, lined up by the atoms' potentials in each slab's middle, and followed to the interface along any field there. The spin–orbit shifts of Sr₄As₂O and InGaP₂ are from r²SCAN in VASP.", "check_against_measurements": {"summary": "The valence offsets were compared with published measurements on 103 pairs, whatever face was measured, and the conduction offsets on 40, many of them derived from measured gaps. They were 0.91 and 0.93 eV off (root mean square). Half of the valence offsets were within 0.38 eV, but 19 missed by over 1 eV, and the worst by 3.9 eV. Sorted afterwards, those with a face that is said to be made neutral by a partly filled plane, or with a warning of a field, did no better than predicting no change, and those with a gap of over 6 eV were about 1.2 eV off. The work and the dipole are unchecked. About a fifth of the library was added after this comparison: most of its magnets, ordered alloys and semimetals, every crystal of over 24 atoms, and those with Pr, Nd or a noble gas.", "properties": {"valence offset": {"bar": "missed, with a mean error in a change of 0.92 eV, against a bar of 0.35 and 1.76 for predicting no change", "least_change_taken_as_resolved": "0.95 eV"}, "conduction offset": {"bar": "missed, with a mean error in a change of 0.70 eV, against a bar of 0.35 and 1.42 for predicting no change", "least_change_taken_as_resolved": "0.95 eV"}}}, "known_limit": "Our DFT code often warns that a k-mesh, which is shifted off Γ, lacks the crystal's symmetry. For 107 bulk crystals with that warning, the HSE06 gaps were within 0.1 eV of VASP's. Its effect on the slabs is untested.", "warnings": ["Under this face, InGaP₂'s ordered cell has planes with unlike shares of In and Ga, where a random alloy's are alike. So its bare levels and the values belong to this ordering and ending, and needn't be the alloy's.", "InGaP₂ is a small ordered cell, which stands for a crystal whose mixed atoms are usually disordered. Its gap and band edges may differ from a random one's by a few tenths of an eV.", "Nothing tests how far the two crystals would react in time, or whether this interface could be grown. Other faces, endings or oxygen contents can give very different values."], "caution": "Some of these results are doubtful; see the notes after them.", "substrate": {"formula": "Sr4As2O", "space_group": "I4/mmm", "lattice_lengths_A": [4.839, 4.839, 16.302], "face": "(001)", "cells_in_the_ending": 1, "outer_planes_before_relaxing": "Sr, As at 0.6 Å, Sr₂O at 2.8 Å", "on_the_relaxed_bare_face": "each element's outermost atom lies at a depth of 0.0 Å for Sr, 0.5 Å for As and 2.6 Å for O", "hse06_gap_eV": 1.75, "r2scan_rvv10_gap_without_spin_orbit_coupling_eV": 1.52, "spin_orbit_coupling_included": true, "bare_ionisation_energy_eV": 3.72, "bare_electron_affinity_eV": 1.97}, "film": {"formula": "InGaP2", "space_group": "P-4m2", "lattice_lengths_A": [3.985, 3.985, 5.709], "face": "(001)", "cells_in_the_ending": 2, "outer_planes_before_relaxing": "In, P₂ at 1.5 Å, Ga₂ at 2.9 Å", "on_the_relaxed_bare_face": "each element's outermost atom lies at a depth of 0.0 Å for In, 2.5 Å for P and 3.8 Å for Ga", "note": "The lattice lengths are the unstrained crystal's, and the bare levels the strained film's.", "hse06_gap_eV": 1.78, "r2scan_rvv10_gap_without_spin_orbit_coupling_eV": 1.39, "spin_orbit_coupling_included": true, "bare_ionisation_energy_eV": 4.69, "bare_electron_affinity_eV": 2.91}, "fit": "8 cells of InGaP₂(001) on 5 of Sr₄As₂O(001), with [110] along [2-10], in 117.1 Å² and 233 atoms; the film is strained by −4.0% and −4.0% in the plane and +3.9% along its normal", "values": {"valence_offset_eV": -0.23, "conduction_offset_eV": -0.2, "work_of_separation_J_per_m2": null, "shortest_distance_across_A": 2.6, "interface_dipole_eV": null, "alignment": "staggered (type II), with the lower conduction edge in InGaP₂ and the higher valence edge in Sr₄As₂O"}, "standard_errors": {"work_of_separation_J_per_m2": null, "valence_offset_eV": 0.29, "conduction_offset_eV": 0.29, "interface_dipole_eV": null, "shortest_distance_across_A": 0.13}, "definitions": {"valence_offset_eV": "The film's valence edge less the substrate's.", "conduction_offset_eV": "The film's conduction edge less the substrate's.", "work_of_separation_J_per_m2": "The energy to part the interface into two relaxed slabs, with the film still strained.", "shortest_distance_across_A": "The shortest distance between an atom of the substrate and one of the film.", "interface_dipole_eV": "How far joining raises the film's levels against the substrate's, from where a common vacuum level puts them.", "standard_errors": "Rough allowances for tied endings, a field in a slab, charge in r²SCAN's bands or a semimetal's gap on the k-mesh. They aren't statistical, and leave out the method's own error."}, "search": ["Sr₄As₂O ends, before relaxing and in one cell of its face, in Sr, As at 0.6 Å, Sr₂O at 2.8 Å", "InGaP₂(001) is made neutral by a partly filled outer plane, and ends, before relaxing and in 2 cells of its face, in In, P₂ at 1.5 Å, Ga₂ at 2.9 Å", "InGaP₂'s indices are on its ordered cell's axes, and its (001) is the (100) face of its parent zincblende"], "other_endings": null, "bonding": "shortest distance across 2.60 Å (In–As, the film's atom first); contacts within 1.17 times their covalent radii and 0.7 Å of both atoms' shortest: In–As 3.4 per nm² at 2.60–2.68 Å, P–Sr 8.5 per nm² at 3.03–3.42 Å", "structure": {"cell_A": [[4.839, 9.678, 0.0], [-9.678, 4.839, 0.0], [0.0, 0.0, 61.44]], "symbols": "Sr As Sr Sr O As Sr Sr As Sr Sr O As Sr Sr As Sr Sr O As Sr Sr As Sr Sr O As Sr Sr As Sr Sr O As Sr Sr As Sr Sr O As Sr Sr As Sr Sr O As Sr Sr As Sr Sr O As Sr Sr As Sr Sr O As Sr Sr As Sr Sr O As Sr Sr As Sr Sr O As Sr Sr As Sr Sr O As Sr Sr As Sr Sr O As Sr Sr As Sr Sr O As Sr Sr As Sr Sr O As Sr In P P Ga Ga P P In In P P Ga Ga P P In In P P Ga Ga P P In In P P Ga Ga P P In In P P Ga Ga P P In In P P Ga Ga P P In In P P Ga Ga P P In In P P Ga Ga P P In In P P Ga Ga P P In In P P Ga Ga P P In In P P Ga Ga P P In In P P Ga Ga P P In In P P Ga Ga P P In In P P Ga Ga P P In In P P Ga Ga P P In In P P Ga Ga P P In", "substrate_atoms": 105, "positions_from_the_learned_potential_A": [[-4.84, 4.85, 6.83], [-2.42, 7.25, 7.36], [-2.42, 4.84, 9.56], [-4.84, 7.26, 9.56], [-4.84, 4.84, 9.43], [-2.42, 7.26, 11.82], [-0.0, 9.68, 12.43], [-2.42, 7.26, 14.93], [-4.84, 4.84, 15.54], [-4.84, 7.26, 17.75], [-2.42, 4.84, 17.75], [-2.42, 7.26, 17.75], [-4.84, 4.84, 19.97], [-2.42, 7.26, 20.58], [-4.84, 4.84, 23.08], [-2.42, 7.26, 23.69], [-2.38, 4.88, 25.82], [-4.81, 7.24, 25.89], [-4.82, 4.82, 25.6], [-2.39, 7.28, 27.93], [-0.58, 9.46, 29.08], [-4.84, 9.68, 6.83], [-2.42, 12.09, 7.36], [-2.42, 9.68, 9.56], [-4.84, 12.1, 9.56], [-4.84, 9.68, 9.43], [-2.42, 12.1, 11.82], [-4.84, 4.84, 12.43], [-2.42, 12.1, 14.93], [-4.84, 9.68, 15.54], [-4.84, 12.1, 17.75], [-2.42, 9.68, 17.75], [-2.42, 12.1, 17.75], [-4.84, 9.68, 19.97], [-2.42, 12.1, 20.58], [-4.84, 9.68, 23.08], [-2.42, 12.1, 23.69], [-2.46, 9.64, 25.81], [-4.87, 12.06, 25.9], [-4.89, 9.66, 25.58], [-2.52, 11.91, 28.02], [-4.02, 5.13, 29.25], [0.0, 0.01, 6.83], [-7.26, 7.25, 7.36], [-7.26, 4.84, 9.56], [-0.0, 2.42, 9.56], [-4.84, 14.52, 9.43], [-7.26, 7.26, 11.82], [-4.84, 9.68, 12.43], [-7.26, 7.26, 14.93], [0.0, 0.0, 15.54], [0.0, 2.42, 17.75], [-7.26, 4.84, 17.75], [-7.26, 7.26, 17.75], [0.0, 0.0, 19.97], [-7.26, 7.26, 20.58], [-9.68, 4.84, 23.08], [-7.26, 7.26, 23.69], [-7.21, 4.82, 25.91], [0.02, 2.45, 25.92], [-4.83, 14.51, 26.08], [-7.24, 7.16, 28.11], [-4.96, 9.39, 29.39], [0.0, 4.85, 6.83], [2.42, 7.25, 7.36], [2.42, 4.84, 9.56], [-0.0, 7.26, 9.56], [-0.0, 4.84, 9.43], [2.42, 7.26, 11.82], [4.84, 9.68, 12.43], [2.42, 7.26, 14.93], [0.0, 4.84, 15.54], [0.0, 7.26, 17.75], [2.42, 4.84, 17.75], [2.42, 7.26, 17.75], [0.0, 4.84, 19.97], [2.42, 7.26, 20.58], [0.0, 4.84, 23.08], [2.42, 7.26, 23.69], [-7.26, 9.67, 25.9], [-0.02, 7.27, 25.87], [0.05, 4.85, 25.58], [2.37, 7.4, 28.1], [-4.81, 14.48, 28.74], [0.0, 9.68, 6.83], [-2.42, 2.41, 7.36], [2.42, 9.68, 9.56], [-0.0, 12.1, 9.56], [-0.0, 9.68, 9.43], [-2.42, 2.42, 11.82], [-0.0, 4.84, 12.43], [-2.42, 2.42, 14.93], [0.0, 9.68, 15.54], [0.0, 12.1, 17.75], [2.42, 9.68, 17.75], [-2.42, 2.42, 17.75], [0.0, 9.68, 19.97], [-2.42, 2.42, 20.58], [0.0, 9.68, 23.08], [-2.42, 2.42, 23.69], [2.38, 9.72, 25.91], [-4.85, 2.43, 25.97], [-0.02, 9.7, 25.64], [-2.36, 2.56, 28.03], [0.3, 5.13, 29.41], [-1.25, 4.03, 54.61], [2.39, 8.76, 52.18], [0.24, 8.04, 52.18], [2.53, 10.81, 50.89], [-1.09, 9.6, 50.89], [1.94, 6.54, 49.51], [0.68, 10.29, 49.51], [-2.32, 7.21, 47.89], [1.31, 8.42, 47.89], [3.13, 9.02, 46.28], [-0.5, 7.81, 46.28], [2.52, 10.84, 44.93], [-1.11, 9.63, 44.93], [1.92, 6.6, 43.57], [0.71, 10.23, 43.57], [-2.32, 7.21, 41.96], [1.31, 8.42, 41.96], [3.13, 9.02, 40.35], [-0.5, 7.81, 40.35], [2.52, 10.84, 38.99], [-1.11, 9.63, 38.99], [1.92, 6.6, 37.63], [0.71, 10.23, 37.63], [-2.32, 7.21, 36.02], [1.31, 8.42, 36.02], [3.2, 8.78, 34.46], [-0.55, 7.94, 34.37], [2.86, 10.65, 33.14], [-0.97, 9.82, 33.01], [1.8, 6.18, 31.78], [1.12, 10.44, 31.53], [2.29, 8.29, 30.63], [1.17, 8.87, 54.61], [-0.03, 3.92, 52.18], [-2.18, 3.2, 52.18], [0.11, 5.97, 50.89], [-3.51, 4.77, 50.89], [-0.48, 1.7, 49.51], [-1.73, 5.46, 49.51], [0.1, 12.05, 47.89], [-1.11, 3.58, 47.89], [0.71, 4.18, 46.28], [-2.92, 2.97, 46.28], [0.1, 6.0, 44.93], [-3.53, 4.79, 44.93], [-0.5, 1.76, 43.57], [-1.71, 5.39, 43.57], [0.1, 12.05, 41.96], [-1.11, 3.58, 41.96], [0.71, 4.18, 40.35], [-2.92, 2.97, 40.35], [0.1, 6.0, 38.99], [-3.53, 4.79, 38.99], [-0.5, 1.76, 37.63], [-1.71, 5.39, 37.63], [0.1, 12.05, 36.02], [-1.11, 3.58, 36.02], [0.61, 4.38, 34.46], [-2.87, 2.81, 34.38], [-0.18, 6.06, 33.0], [-3.67, 4.58, 33.02], [-0.04, 1.56, 31.64], [-2.02, 5.24, 31.5], [-2.02, 2.74, 30.61], [-6.09, 6.45, 54.61], [-2.45, 11.18, 52.18], [-4.6, 10.46, 52.18], [-2.31, 13.23, 50.89], [-5.93, 12.02, 50.89], [-2.9, 8.96, 49.51], [-4.15, 12.71, 49.51], [-7.16, 9.63, 47.89], [-3.53, 10.84, 47.89], [-1.71, 11.44, 46.28], [-5.34, 10.23, 46.28], [-2.32, 13.25, 44.93], [-5.95, 12.05, 44.93], [-2.92, 9.02, 43.57], [-4.13, 12.65, 43.57], [-7.16, 9.63, 41.96], [-3.53, 10.84, 41.96], [-1.71, 11.44, 40.35], [-5.34, 10.23, 40.35], [-2.32, 13.25, 38.99], [-5.95, 12.05, 38.99], [-2.92, 9.02, 37.63], [-4.13, 12.65, 37.63], [-7.16, 9.63, 36.02], [-3.53, 10.84, 36.02], [-1.77, 11.6, 34.38], [-5.23, 10.0, 34.46], [-2.68, 13.43, 33.13], [-6.03, 11.69, 33.12], [-2.58, 9.16, 31.45], [-4.63, 12.86, 31.64], [-2.65, 11.69, 30.62], [-3.67, 11.29, 54.61], [-4.86, 6.34, 52.18], [-7.02, 5.62, 52.18], [-4.73, 8.39, 50.89], [-8.35, 7.18, 50.89], [-5.32, 4.12, 49.51], [-6.57, 7.88, 49.51], [-4.74, 14.46, 47.89], [-5.95, 6.0, 47.89], [-4.13, 6.6, 46.28], [-7.76, 5.39, 46.28], [-4.74, 8.42, 44.93], [-8.37, 7.21, 44.93], [-5.34, 4.18, 43.57], [-6.55, 7.81, 43.57], [-4.74, 14.46, 41.96], [-5.95, 6.0, 41.96], [-4.13, 6.6, 40.35], [-7.76, 5.39, 40.35], [-4.74, 8.42, 38.99], [-8.37, 7.21, 38.99], [-5.34, 4.18, 37.63], [-6.55, 7.81, 37.63], [-4.74, 14.46, 36.02], [-5.95, 6.0, 36.02], [-4.08, 6.47, 34.36], [-7.83, 5.63, 34.45], [-4.42, 8.34, 32.97], [-8.26, 7.55, 33.1], [-5.8, 3.98, 31.51], [-6.4, 8.19, 31.74], [-7.05, 6.11, 30.58]], "relaxed_positions_A": [[-4.84, 4.85, 6.83], [-2.42, 7.25, 7.36], [-2.42, 4.84, 9.56], [-4.84, 7.26, 9.56], [-4.84, 4.84, 9.43], [-2.42, 7.26, 11.82], [0.0, 9.68, 12.43], [-2.42, 7.26, 14.93], [-4.84, 4.84, 15.54], [-4.84, 7.26, 17.75], [-2.42, 4.84, 17.75], [-2.42, 7.26, 17.75], [-4.84, 4.84, 19.97], [-2.42, 7.26, 20.58], [-4.84, 4.84, 23.08], [-2.42, 7.26, 23.69], [-2.38, 4.88, 25.82], [-4.81, 7.24, 25.87], [-4.82, 4.82, 25.62], [-2.41, 7.28, 27.95], [-0.55, 9.49, 29.03], [-4.84, 9.68, 6.83], [-2.42, 12.09, 7.36], [-2.42, 9.68, 9.56], [-4.84, 12.1, 9.56], [-4.84, 9.68, 9.43], [-2.42, 12.1, 11.82], [-4.84, 4.84, 12.43], [-2.42, 12.1, 14.93], [-4.84, 9.68, 15.54], [-4.84, 12.1, 17.75], [-2.42, 9.68, 17.75], [-2.42, 12.1, 17.75], [-4.84, 9.68, 19.97], [-2.42, 12.1, 20.58], [-4.84, 9.68, 23.08], [-2.42, 12.1, 23.69], [-2.46, 9.64, 25.8], [-4.85, 12.06, 25.88], [-4.88, 9.66, 25.6], [-2.49, 11.95, 28.02], [-4.08, 5.07, 29.18], [0.0, 0.01, 6.83], [-7.26, 7.25, 7.36], [-7.26, 4.84, 9.56], [-0.0, 2.42, 9.56], [-4.84, 14.52, 9.43], [-7.26, 7.26, 11.82], [-4.84, 9.68, 12.43], [-7.26, 7.26, 14.93], [0.0, 0.0, 15.54], [0.0, 2.42, 17.75], [-7.26, 4.84, 17.75], [-7.26, 7.26, 17.75], [0.0, 0.0, 19.97], [-7.26, 7.26, 20.58], [-9.68, 4.84, 23.08], [-7.26, 7.26, 23.69], [-7.21, 4.82, 25.89], [0.02, 2.45, 25.89], [-4.83, 14.51, 26.07], [-7.24, 7.15, 28.11], [-4.92, 9.35, 29.33], [0.0, 4.85, 6.83], [2.42, 7.25, 7.36], [2.42, 4.84, 9.56], [-0.0, 7.26, 9.56], [-0.0, 4.84, 9.43], [2.42, 7.26, 11.82], [4.84, 9.68, 12.43], [2.42, 7.26, 14.93], [0.0, 4.84, 15.54], [0.0, 7.26, 17.75], [2.42, 4.84, 17.75], [2.42, 7.26, 17.75], [0.0, 4.84, 19.97], [2.42, 7.26, 20.58], [0.0, 4.84, 23.08], [2.42, 7.26, 23.69], [-7.25, 9.67, 25.88], [-0.03, 7.27, 25.87], [0.05, 4.85, 25.6], [2.39, 7.39, 28.11], [-4.82, 14.49, 28.69], [0.0, 9.68, 6.83], [-2.42, 2.41, 7.36], [2.42, 9.68, 9.56], [-0.0, 12.1, 9.56], [-0.0, 9.68, 9.43], [-2.42, 2.42, 11.82], [0.0, 4.84, 12.43], [-2.42, 2.42, 14.93], [0.0, 9.68, 15.54], [0.0, 12.1, 17.75], [2.42, 9.68, 17.75], [-2.42, 2.42, 17.75], [0.0, 9.68, 19.97], [-2.42, 2.42, 20.58], [0.0, 9.68, 23.08], [-2.42, 2.42, 23.69], [2.39, 9.7, 25.88], [-4.84, 2.43, 25.94], [-0.02, 9.69, 25.67], [-2.36, 2.54, 28.03], [0.27, 5.11, 29.36], [-1.26, 4.03, 54.63], [2.38, 8.76, 52.19], [0.23, 8.05, 52.19], [2.51, 10.82, 50.9], [-1.11, 9.61, 50.9], [1.93, 6.54, 49.53], [0.67, 10.3, 49.52], [-2.33, 7.21, 47.91], [1.3, 8.42, 47.91], [3.11, 9.03, 46.3], [-0.52, 7.82, 46.3], [2.51, 10.84, 44.94], [-1.12, 9.63, 44.94], [1.9, 6.61, 43.58], [0.69, 10.24, 43.58], [-2.33, 7.21, 41.97], [1.3, 8.42, 41.97], [3.11, 9.03, 40.36], [-0.52, 7.82, 40.36], [2.51, 10.84, 39.01], [-1.12, 9.63, 39.01], [1.9, 6.61, 37.65], [0.69, 10.24, 37.65], [-2.33, 7.21, 36.04], [1.3, 8.42, 36.04], [3.19, 8.76, 34.47], [-0.58, 7.97, 34.38], [2.88, 10.64, 33.15], [-0.96, 9.86, 33.01], [1.74, 6.19, 31.77], [1.12, 10.43, 31.56], [2.31, 8.3, 30.62], [1.16, 8.87, 54.63], [-0.04, 3.92, 52.19], [-2.19, 3.21, 52.19], [0.09, 5.98, 50.9], [-3.53, 4.77, 50.9], [-0.49, 1.7, 49.53], [-1.75, 5.46, 49.52], [0.09, 12.05, 47.91], [-1.12, 3.58, 47.91], [0.69, 4.19, 46.3], [-2.93, 2.98, 46.3], [0.09, 6.0, 44.94], [-3.54, 4.79, 44.94], [-0.52, 1.77, 43.58], [-1.73, 5.4, 43.58], [0.09, 12.05, 41.97], [-1.12, 3.58, 41.97], [0.69, 4.19, 40.36], [-2.93, 2.98, 40.36], [0.09, 6.0, 39.01], [-3.54, 4.79, 39.01], [-0.52, 1.77, 37.65], [-1.73, 5.4, 37.65], [0.09, 12.05, 36.04], [-1.12, 3.58, 36.04], [0.59, 4.42, 34.48], [-2.88, 2.8, 34.39], [-0.22, 6.08, 33.0], [-3.71, 4.57, 33.02], [-0.03, 1.61, 31.66], [-2.05, 5.24, 31.5], [-2.05, 2.73, 30.61], [-6.1, 6.45, 54.63], [-2.46, 11.18, 52.19], [-4.61, 10.47, 52.19], [-2.33, 13.24, 50.9], [-5.95, 12.03, 50.9], [-2.91, 8.96, 49.53], [-4.17, 12.72, 49.52], [-7.17, 9.63, 47.91], [-3.54, 10.84, 47.91], [-1.73, 11.44, 46.3], [-5.35, 10.24, 46.3], [-2.33, 13.26, 44.94], [-5.96, 12.05, 44.94], [-2.93, 9.03, 43.58], [-4.14, 12.65, 43.58], [-7.17, 9.63, 41.97], [-3.54, 10.84, 41.97], [-1.73, 11.44, 40.36], [-5.35, 10.24, 40.36], [-2.33, 13.26, 39.01], [-5.96, 12.05, 39.01], [-2.93, 9.03, 37.65], [-4.14, 12.65, 37.65], [-7.17, 9.63, 36.04], [-3.54, 10.84, 36.04], [-1.78, 11.63, 34.39], [-5.24, 9.99, 34.48], [-2.72, 13.46, 33.15], [-6.08, 11.66, 33.13], [-2.58, 9.18, 31.47], [-4.66, 12.82, 31.67], [-2.64, 11.7, 30.61], [-3.68, 11.29, 54.63], [-4.88, 6.34, 52.19], [-7.03, 5.63, 52.19], [-4.75, 8.4, 50.9], [-8.37, 7.19, 50.9], [-5.33, 4.12, 49.53], [-6.59, 7.88, 49.52], [-4.75, 14.47, 47.91], [-5.96, 6.0, 47.91], [-4.14, 6.61, 46.3], [-7.77, 5.4, 46.3], [-4.75, 8.42, 44.94], [-8.38, 7.21, 44.94], [-5.35, 4.19, 43.58], [-6.56, 7.82, 43.58], [-4.75, 14.47, 41.97], [-5.96, 6.0, 41.97], [-4.14, 6.61, 40.36], [-7.77, 5.4, 40.36], [-4.75, 8.42, 39.01], [-8.38, 7.21, 39.01], [-5.35, 4.19, 37.65], [-6.56, 7.82, 37.65], [-4.75, 14.47, 36.04], [-5.96, 6.0, 36.04], [-4.08, 6.46, 34.38], [-7.85, 5.66, 34.46], [-4.42, 8.35, 32.98], [-8.24, 7.6, 33.12], [-5.81, 4.0, 31.54], [-6.38, 8.21, 31.74], [-7.06, 6.12, 30.58]], "largest_force_eV_per_A": 0.017}, "notes_on_the_results": {"warnings": ["InGaP₂'s bare levels, and so the dipole, are those of its partly filled plane, and may be far from a real surface's. So may the line-up, where the crystals hardly bond.", "The joined cell has rearranged, moving an atom of In in InGaP₂ by 1.4 Å, and another search could end elsewhere.", "The crystals have begun to react or mix, and the values include that. These atoms have lost at least half of their shortest bonds to their own crystal, and are bonded to the other: 2 Sr of Sr₄As₂O (from O to P).", "Alone, the slab of InGaP₂ has rearranged, moving an atom of In by 3.5 Å. Its bare levels are that slab's, and the work is measured against it.", "Another arrangement ties with the reported one, so its values could have come first."], "why_null": "Values of other_endings, work_of_separation_J_per_m2 and interface_dipole_eV that aren't known to be sound are left out."}, "run_times": ["structure search with the learned potential PET-MAD and D3 (233 atoms): 481 s on 16 vCPUs (AMD EPYC).", "r²SCAN+rVV10 potentials and edges of a bulk crystal in our DFT code, 2 runs (4 to 7 atoms): 5 to 9 s each on 16 vCPUs (AMD EPYC, Intel Xeon).", "HSE06 band edges of a bulk crystal in our DFT code, 2 runs (4 to 7 atoms): 8 s each on 16 vCPUs (AMD EPYC).", "r²SCAN+rVV10 relaxation of a slab in our DFT code, 5 runs (105 to 233 atoms): 49 to 1,850 s each on 16 vCPUs (AMD EPYC, Intel Xeon).", "r²SCAN+rVV10 single point of a slab in our DFT code, 5 runs (105 to 233 atoms): 59 to 784 s each on 16 vCPUs (AMD EPYC, Intel Xeon).", "structure search with the learned potential PET-MAD and D3 (233 atoms): 690 s on 16 vCPUs (AMD EPYC).", "r²SCAN+rVV10 single point of a slab in our DFT code, 6 runs (128 to 233 atoms): 95 to 1,353 s each on 16 vCPUs (Intel Xeon).", "r²SCAN+rVV10 single point of a slab in our DFT code (105 atoms): 121 s on 8 vCPUs (AMD EPYC).", "potentials and band edges of a bulk crystal in our DFT code, in r²SCAN+rVV10, 2 runs (4 to 7 atoms): 4 to 9 s each on 16 vCPUs (AMD EPYC, Intel Xeon).", "r²SCAN+rVV10 relaxation of a slab in our DFT code, 2 runs (233 atoms): 376 to 1,024 s each on 32 vCPUs (Intel Xeon).", "r²SCAN+rVV10 relaxation of a slab in our DFT code, 2 runs (128 atoms): 94 to 127 s each on 16 vCPUs (AMD EPYC).", "energies of bare slabs, with their faces cut and relaxed, in the learned potential PET-MAD with D3, 2 runs (128 atoms): 42 to 44 s each on 4 vCPUs (AMD EPYC).", "HSE06 band edges of Sr₄As₂O, at listed points and over the zone, in our DFT code (7 atoms): 14 s on 16 vCPUs (AMD EPYC).", "HSE06 band edges of InGaP₂, at listed points and over the zone, in our DFT code (4 atoms): 10 s on 16 vCPUs (Intel Xeon)."]}